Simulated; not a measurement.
{"formula": "FrTlSb", "space_group": "C2/m", "property": "effective masses", "method": {"name": "r²SCAN+rVV10 without spin–orbit coupling or phonons, as the bare bands' conductivity masses, averaged over each edge's carriers at 300 K", "program": "The DFT code and BoltzTraP2 26.3.1", "known_error": "In our tests against HSE06 with spin–orbit coupling, r²SCAN's mean masses were 8% off for the electrons of 12 semiconductors and 13% off for the holes of nine, which were mostly too light."}, "notes": ["A carrier's mass is the harmonic mean over directions.", "The distance to the next band is the least at one k-point, among the states within 0.1 eV of the edge.", "Spin–orbit coupling on its heavy atoms can change the masses markedly.", "Coordinates of k are in the reciprocal axes of the conventional cell.", "The remaining notes are on the crystal's structure and ground state.", "Nearly all the compounds of Fr from which the hull is built are copies of like elements' compounds, so a missing competing phase is likelier than usual."], "caution": "Some of these results are doubtful; see the notes after them.", "structure": {"cell": {"a": 9.012, "b": 13.801, "c": 4.82, "beta": 119.83}, "sites": [["Fr", "4g", 0, 0.159, 0], ["Tl", "4h", 0, 0.3747, 0.5], ["Sb", "4i", 0.3188, 0, 0.7851]], "relaxed_in": "r²SCAN+rVV10", "starting_structure": "a guess, made by putting other elements into another crystal's structure, with its cell estimated from like compounds, by learned potentials and a fit to DFT's volumes"}, "values": {"electron_mass_mₑ": 0.35, "electron_masses_by_direction_mₑ": {"at 2° from c": 0.22, "at 2° from the normal to the bc plane": 0.32, "along b": 1.1}, "electron_density_of_states_mass_mₑ": 1.0, "effective_density_of_conduction_states_at_300_K_per_cm3": 2.5e+19, "conduction_bottom_at": "near k = (0.46, 0, 0.05)", "distance_to_the_next_conduction_band_eV": 0.22, "hole_mass_mₑ": 0.44, "hole_masses_by_direction_mₑ": {"at 4° from c": 0.18, "at 4° from the normal to the bc plane": 1.1, "along b": 3.0}, "hole_density_of_states_mass_mₑ": 2.0, "effective_density_of_valence_states_at_300_K_per_cm3": 7e+19, "valence_top_at": "zone-boundary point k = (0, 0, 0.5)", "distance_to_the_next_valence_band_eV": 0.01}, "ground_state": {"method": "r²SCAN+rVV10", "program": "dft", "energy_above_hull_meV_per_atom": 25, "magnetic_order": "none"}, "notes_on_the_results": {"notes": ["HSE06 puts the conduction bottom near k = (0.54, 0, −0.05), so the electrons' masses may differ from these.", "HSE06 puts the valence top at zone-boundary point k = (0, 1, 0), so the holes' masses may differ from these.", "The remaining notes are on the crystal's structure and ground state.", "In r²SCAN+rVV10, a gap as narrow as this crystal's is often half the real one, or less."]}, "run_times": {"this_property": ["r²SCAN+rVV10 single point with band energies, 5 runs (6 atoms, 96 k-points): from 18 s (bands at 69 k-points) to 37 s (bands at 320 k-points) on 16 vCPUs (Intel Xeon), summing to 2.3 min.", "r²SCAN+rVV10 single point with band energies, 2 runs (6 atoms, 96 k-points): 15 s (bands at 1 k-point) and 47 s (bands at 9 k-points) on 4 vCPUs.", "BoltzTraP2, band interpolation and Boltzmann transport (6 atoms, 4 bands, 561 irreducible k-points): 27 s on 4 vCPUs (AMD EPYC).", "Together these used 43 vCPU-minutes."]}}